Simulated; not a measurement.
{"series": "Adsorption of the methylchlorosilanes on bare monoclinic ZrO₂(-111), beyond DFT", "what_changes": "the number of Cl", "about": "These values are gathered from the members' own records, and the series may have further members that aren't given here. A pair of members is compared in the methods that have both. The methods disagree on it if two put it in opposite orders, each by more than any stated margin, and it's otherwise too close to tell if one is within that margin. Signs are counted likewise. A percentage is null where the mean size is within the margin. Agreement between methods doesn't show that they're right.", "quantities": [{"quantity": "adsorption energy, in eV", "methods_and_checks": ["Plane-wave PAW DFT, with one adsorbate in a periodic slab's cell. A learned potential proposed the poses, r²SCAN+rVV10 relaxed the best, and the other functionals took its lowest structure, which they relaxed again on metals and left as it was elsewhere, so another form may be lower in them. Each value is for the lowest structure found in which the adsorbate stays whole, counted from the clean slab and the free adsorbate, and is negative for binding. A member that reacted in every start, or in effect in its lowest structure, is missing. Reactions weren't searched for and no barrier was calculated, so a member with no remark on a lower product may be only metastable too. Members can also differ in their cell, as each one's coverage shows, and unlike surfaces in their slab's thickness and in how fully they're ended. The methods beyond DFT are single points on r²SCAN+rVV10's structures. The RPA takes the whole slab and PBEsol's orbitals, and rSE adds renormalised single excitations. A CCSD(T)-corrected value is RPA+rSE's on the slab, or failing that r²SCAN+rVV10's, plus CCSD(T)'s difference from it on a capped cluster."], "members": [{"member": "SiMe3Cl", "note": "0.8 per nm²; Cl bonded to the surface's Zr at 2.99 Å; the search also met a lower product of a reaction, at -2.46 eV in r²SCAN+rVV10; in r²SCAN+rVV10 its class is unchecked against measurements; in RPA+rSE its class is unchecked against measurements", "RPA+rSE": -0.85, "RPA": -0.65, "r²SCAN+rVV10": -0.84, "rev-vdW-DF2": -0.69, "RPBE-D3": -0.64, "HSE06-D3": -1.0, "ωB97M-V": -0.91}, {"member": "SiCl4", "note": "0.8 per nm²; Si bonded to the surface's O at 1.68 Å; the search also met a lower product of a reaction, at -2.92 eV in r²SCAN+rVV10; in r²SCAN+rVV10 its class is unchecked against measurements; in RPA+rSE its class is unchecked against measurements", "RPA+rSE": -1.66, "RPA": -1.45, "r²SCAN+rVV10": -1.73, "rev-vdW-DF2": -1.43, "RPBE-D3": -1.14, "HSE06-D3": -2.04, "ωB97M-V": -1.87}], "agreement": {"margin": 0.05, "all methods": {"on_each_member's_sign": {"agree": 2, "disagree": 0}, "on_each_pair's_order": {"agree": 1, "disagree": 0}}, "RPA against RPA+rSE": {"on_each_member's_sign": {"agree": 2, "disagree": 0}, "on_each_pair's_order": {"agree": 1, "disagree": 0}, "mean_difference": 0.205, "mean_absolute_difference_as_percent_of_the_mean_size": 16.3, "mean_absolute_difference_in_changes_between_members_as_percent_of_their_mean_size": 1.2}, "r²SCAN+rVV10 against RPA+rSE": {"on_each_member's_sign": {"agree": 2, "disagree": 0}, "on_each_pair's_order": {"agree": 1, "disagree": 0}, "mean_difference": -0.03, "mean_absolute_difference_as_percent_of_the_mean_size": 3.2, "mean_absolute_difference_in_changes_between_members_as_percent_of_their_mean_size": 9.9}, "rev-vdW-DF2 against RPA+rSE": {"on_each_member's_sign": {"agree": 2, "disagree": 0}, "on_each_pair's_order": {"agree": 1, "disagree": 0}, "mean_difference": 0.195, "mean_absolute_difference_as_percent_of_the_mean_size": 15.5, "mean_absolute_difference_in_changes_between_members_as_percent_of_their_mean_size": 8.6}, "RPBE-D3 against RPA+rSE": {"on_each_member's_sign": {"agree": 2, "disagree": 0}, "on_each_pair's_order": {"agree": 1, "disagree": 0}, "mean_difference": 0.365, "mean_absolute_difference_as_percent_of_the_mean_size": 29.1, "mean_absolute_difference_in_changes_between_members_as_percent_of_their_mean_size": 38.3}, "HSE06-D3 against RPA+rSE": {"on_each_member's_sign": {"agree": 2, "disagree": 0}, "on_each_pair's_order": {"agree": 1, "disagree": 0}, "mean_difference": -0.265, "mean_absolute_difference_as_percent_of_the_mean_size": 21.1, "mean_absolute_difference_in_changes_between_members_as_percent_of_their_mean_size": 28.4}, "ωB97M-V against RPA+rSE": {"on_each_member's_sign": {"agree": 2, "disagree": 0}, "on_each_pair's_order": {"agree": 1, "disagree": 0}, "mean_difference": -0.135, "mean_absolute_difference_as_percent_of_the_mean_size": 10.8, "mean_absolute_difference_in_changes_between_members_as_percent_of_their_mean_size": 18.5}}}]}